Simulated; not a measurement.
{"formula": "Ba2Zn2F9", "space_group": "Pnma", "property": "magnetic ground state among collinear orders", "method": {"name": "r²SCAN", "program": "dft", "known_error": "On oxides and halides that come out as metals without a U in our tests, it told rightly whether a magnet has a net moment or is an antiferromagnet in 25 of 44, and gave moments to 32 of 38 that have no magnetic order."}, "notes": ["The moments are spins alone, and a site's is that within a sphere whose radius is about 0.4 of its atom's shortest bond.", "A label such as Zn1 counts that element's sites, in the structure's order.", "Without a U, r²SCAN can turn an insulating oxide or halide with moments into a metal.", "r²SCAN can give a metal moments that are too large, or that the real one lacks, and can choose the wrong order."], "caution": "Some of these results are doubtful; see the notes after them.", "structure": {"cell": {"a": 17.663, "b": 5.625, "c": 7.405}, "sites": [["Ba", "4c", 0.0373, 0.25, 0.2205], ["Ba", "4c", 0.2817, 0.25, 0.4404], ["Zn", "4c", 0.0848, 0.25, 0.7392], ["Zn", "4c", 0.3708, 0.25, 0.9136], ["F", "4c", 0.1917, 0.25, 0.731], ["F", "4c", 0.2855, 0.25, 0.0722], ["F", "4c", 0.4705, 0.25, 0.7641], ["F", "8d", 0.0756, 0.5013, 0.5525], ["F", "8d", 0.0808, 0.0004, 0.9229], ["F", "8d", 0.1672, 0.501, 0.2588]], "relaxed_in": "r²SCAN", "starting_structure": "a guess, made by putting other elements into another crystal's structure, and relaxing or resizing it with learned potentials"}, "values": {"magnetic_order": "ferromagnetic", "kind_of_order_is_decided_in_this_method": false, "net_moment_μB_per_formula_unit": 1.0, "magnetisation_T": 0.063, "site_moments_μB": {"Zn1": 0.16, "Zn2": 0.17, "F1": 0.09, "F2": 0.09, "F3": 0.11, "F4": 0.08, "F5": 0.05, "F6": 0.07}, "spin_polarisation_at_fermi_level_percent": -100, "whole_band_gap_of_the_insulating_spin_eV": 6.73, "list_of_orders": [{"order": "parallel spins", "energy_meV_per_magnetic_atom": 0}, {"order": "spins opposed in none of the Zn1–Zn2 pairs at 3.94 Å, half at 5.22 Å and none of the Zn1–Zn1 pairs at 5.42 Å", "energy_meV_per_magnetic_atom": 1.8}, {"order": "spins opposed in none of the Zn1–Zn2 pairs at 3.94 Å, all at 5.22 Å and none of the Zn1–Zn1 pairs at 5.42 Å", "energy_meV_per_magnetic_atom": 3.3}]}, "ground_state": {"method": "r²SCAN", "program": "dft", "energy_above_hull_meV_per_atom": 0}, "notes_on_the_results": {"notes": ["By their coarse meshes of k-points, the list's energies can be several meV off.", "The polarisation is averaged over about 0.1 eV, and is negative since it favours the minority spin.", "The magnetic order is undecided, since the lowest states are too close to rank with confidence. One of them has opposed spins and no net moment, and the values are for another. The pairs that F bridges at over 140° are Zn–F–Zn at 3.79 Å (146°) and 3.94 Å (149°).", "This is the lowest state found from 53 collinear starts. The list's distances and energies, per Zn, are from rougher runs with fewer k-points, on the structure relaxed from parallel spins. With the full k-points, and relaxed only where that promised a gain, the best other state lies 1.9 meV per Zn higher. The list leaves out further states, from +11.8 up.", "The ground state's Fermi level lies about 0.2 eV below a gap of about 6.3 eV, with 4 holes between them for every 52 atoms. It is a half-metal, with its gap in the majority spin."]}}